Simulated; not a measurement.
{"property": "the segregation of a surface solute to a step, and its effect on the step's energy", "crystal": "fcc Cu", "terrace": "(100)", "step": "the step along [011]", "guest": "Mo", "series": ["Solutes at the step along [011] on Cu(100), by the guest", "Mo as a solute at steps, by the surface and its step"], "method": "Plane-wave PAW DFT in VASP 6.6.1, in r²SCAN+rVV10, PBEsol and RPBE, with the datasets Cu and Mo_pv (made for PBE), a cutoff of 400 eV and 0.3 eV of first-order Methfessel–Paxton smearing, from which the energies are extrapolated to none. In rVV10, b is 11.95. PBEsol relaxed the atoms, keeping their symmetry, until no force passed 0.019 eV/Å, with rough real-space projectors and 12 k-points in the whole zone. Each method's energy is a single point on that structure, stretched to the method's own bulk lattice, on 20 k-points in PBEsol and as dense a mesh in the others. The guest began with 6 μB (shared over all its dataset's valence electrons) in every run, with collinear spins, from a density without spin. The guest's moment is that within its PAW sphere. There is no spin–orbit, zero-point or thermal term. No reconstruction was tried, though some real faces and edges have one. The slab is a (9 -1 1) vicinal face of 81 atoms, about 6 layers thick with its lowest 39 atoms held, whose terraces are 11.4 Å wide. It has one guest in each 7.6 Å along the steps. All sites share that cell and k-mesh, and the single points have a dipole correction.", "definitions": "The guest took the place of one Cu atom in the top layer: in the terrace's middle, in the step's edge, or in its foot, which is the lower terrace's first bare row. It was also added against the step, where the next row would begin, and in each sort of hollow in the terrace's middle. Those slabs have one more Cu atom, which is counted at the bulk metal's energy, as if it came from a kink. Deeper sites, kinks and pairs of guests weren't tried, and any of them may lie lower. The binding is the lowest energy in the terrace's middle less the lowest at the step, so a positive one means that the guest gathers at steps. The ratio of occupancies is the Boltzmann factor of that alone, for dilute guests in equilibrium. The change in the step's energy is for moving one guest from the terraces to each 7.6 Å of step. Distances are PBEsol's, with the edge and the terrace's plane taken at the unrelaxed sites, and neighbours' coordinates are along the step, across it towards the lower terrace, and up from the terrace. A change in the work function is from the clean slab's, is converged only to about 0.04 eV, and is left out where a run's density hadn't settled enough for that.", "known_errors": "This method missed our check against 30 observations of whether a guest gathers at steps, which asked it to beat always guessing steps. The sign of r²SCAN+rVV10's binding was right in 27 of the 29 that it was run on, and PBEsol's and RPBE's in 28 of 30, exactly as many as by that guess. Every wrong sign was that of a binding within about 0.06 eV of zero, and r²SCAN+rVV10's for Fe in Pt compared unlike magnetic states. The test is weak: only two of the observed guests stay on terraces, several were seen as rows and not as single atoms, and it doesn't test the binding's size. Those counts are for our usual k-mesh. On a denser one, r²SCAN+rVV10's binding of S on Cu(100) goes from just under zero to 0.02 eV, which makes that sign wrong too. The cell's size is the largest numerical error that we found. In PBEsol tests of guests on Cu, Mo and Ru, terraces about 1.5 times as wide moved the binding by 0.01 to 0.12 eV, which is 5 to 40% of those over 0.1 eV. From five to seven layers, that of Cu in Mo ranged from 0.30 to 0.35 eV. From five to eight, that of In in Cu fell from 0.13 to 0.09 eV, though on a denser k-mesh only from 0.11 to 0.10. Denser meshes moved four guests' bindings by at most 0.02 eV (17%), but that of S on a thinner slab of Cu(100) from 0.03 to 0.06 eV. For 40 guests on Cu and Ag that we chose for their sensitivity to the mesh, one 1.4 times as dense each way as our usual one moved the bindings by a median of 0.03 eV and by at most 0.05 eV, and those over 0.1 eV by 4 to 30%. On Al, a mesh 1.7 times as dense each way as our usual one moved them by up to 0.05 eV, which took that of Ag from 0.25 to 0.20 eV (20%). Relaxing in each method moved those of In and O on Cu, which have no spin, by under 0.01 eV (5%). In r²SCAN+rVV10 it lowered that of Mo in Cu, whose moment differs between methods, by 0.03 eV (19%). Randomly moved starts found no lower site in four cases.", "binding_to_the_step_eV": {"r²SCAN+rVV10": 0.24, "PBEsol": 0.49, "RPBE": 0.36}, "energies_relative_to_that_in_the_terrace_eV": {"in the edge": {"PBEsol": 0.21, "RPBE": 0.17}, "in the foot": {"r²SCAN+rVV10": -0.24, "PBEsol": -0.49, "RPBE": -0.36}, "added against the step": {"r²SCAN+rVV10": 0.5, "PBEsol": 0.76, "RPBE": 0.59}, "added on the terrace": {"r²SCAN+rVV10": 1.14, "PBEsol": 1.49, "RPBE": 1.15}}, "lowest_at_the_step": {"r²SCAN+rVV10": "in the foot", "PBEsol": "in the foot", "RPBE": "in the foot"}, "check_of_the_k_mesh": "On the relaxations' mesh, which is about 1.5 times as coarse each way, PBEsol's binding changes by -13 meV (3%), and its energies relative to the terrace by up to 32 meV.", "log10_of_the_ratio_of_the_best_step_site's_occupancy_to_the_best_terrace_site's": {"25 °C": {"r²SCAN+rVV10": 4.1, "PBEsol": 8.3, "RPBE": 6.1}, "200 °C": {"r²SCAN+rVV10": 2.6, "PBEsol": 5.3, "RPBE": 3.9}, "400 °C": {"r²SCAN+rVV10": 1.8, "PBEsol": 3.7, "RPBE": 2.7}}, "change_in_the_step's_energy_at_this_coverage_meV_per_ang": {"r²SCAN+rVV10": -32, "PBEsol": -65, "RPBE": -46}, "clean_step_energy_from_thicker_slabs_meV_per_ang": {"r²SCAN+rVV10": 71, "PBEsol": 65, "RPBE": 46}, "second_start_of_the_spin": "Where the guest kept a moment in r²SCAN+rVV10, that method began again from PBEsol's magnetic state, and the lower end counts. The two ends agreed within 0.01 eV.", "sites": [{"site": 1, "place": "in the terrace", "nearest_atoms": "4 Cu of the terrace at 2.57 to 2.59 Å and 4 Cu beneath the surface at 2.60 to 2.61 Å", "above_the_terrace's_plane_ang": 0.12, "energy_relative_to_that_in_the_terrace_eV": {"r²SCAN+rVV10": 0.0, "PBEsol": 0.0, "RPBE": 0.0}, "moment_muB": {"r²SCAN+rVV10": 2.6, "PBEsol": 1.9, "RPBE": 2.6}, "neighbours_from_the_guest_ang": ["Cu 2.56 -0.02 -0.15", "Cu -2.56 -0.02 -0.15", "Cu 0.00 2.57 -0.16", "Cu 0.00 -2.59 -0.13", "Cu -1.26 1.25 -1.90", "Cu 1.26 1.25 -1.90", "Cu -1.26 -1.28 -1.89", "Cu 1.26 -1.28 -1.89"]}, {"site": 2, "place": "in the edge", "nearest_atoms": "1 Cu of the terrace at 2.53 Å, 2 Cu beneath the surface at 2.56 Å, 2 Cu of the edge at 2.57 Å and 2 Cu of the foot at 2.58 Å", "beyond_the_edge_ang": -0.08, "above_the_edge_ang": 0.07, "energy_relative_to_that_in_the_terrace_eV": {"PBEsol": 0.21, "RPBE": 0.17}, "change_in_the_work_function_eV": {"PBEsol": -0.08}, "moment_muB": {"r²SCAN+rVV10": 2.8, "PBEsol": 2.2, "RPBE": 2.8}, "neighbours_from_the_guest_ang": ["Cu 0.00 -2.53 -0.13", "Cu -1.26 -1.20 -1.88", "Cu 1.26 -1.20 -1.88", "Cu 2.56 0.04 -0.16", "Cu -2.56 0.04 -0.16", "Cu -1.26 1.39 -1.77", "Cu 1.26 1.39 -1.77"]}, {"site": 3, "place": "in the foot", "nearest_atoms": "2 Cu of the edge at 2.52 Å, 2 Cu of the foot at 2.54 Å, 1 Cu of the terrace at 2.54 Å and 5 Cu beneath the surface at 2.58 to 2.64 Å", "beyond_the_edge_ang": 1.34, "above_the_edge_ang": -1.66, "energy_relative_to_that_in_the_terrace_eV": {"r²SCAN+rVV10": -0.24, "PBEsol": -0.49, "RPBE": -0.36}, "moment_muB": {"r²SCAN+rVV10": 1.7, "PBEsol": 0.4, "RPBE": 1.6}, "neighbours_from_the_guest_ang": ["Cu 1.29 -1.44 1.63", "Cu -1.29 -1.44 1.63", "Cu 0.00 2.54 -0.15", "Cu 2.54 -0.04 -0.04", "Cu -2.54 -0.04 -0.04", "Cu -1.28 1.20 -1.90", "Cu 1.28 1.20 -1.90", "Cu 1.26 -1.33 -1.88", "Cu -1.26 -1.33 -1.88", "Cu 0.00 -2.64 -0.13"]}, {"site": 4, "place": "added against the step", "nearest_atoms": "2 Cu of the foot at 2.51 Å, 1 Cu of the edge at 2.54 Å and 2 Cu of the terrace at 2.56 Å", "beyond_the_edge_ang": 2.47, "above_the_edge_ang": 0.01, "energy_relative_to_that_in_the_terrace_eV": {"r²SCAN+rVV10": 0.5, "PBEsol": 0.76, "RPBE": 0.59}, "change_in_the_work_function_eV": {"PBEsol": -0.3}, "moment_muB": {"r²SCAN+rVV10": 3.2, "PBEsol": 2.8, "RPBE": 3.2}, "neighbours_from_the_guest_ang": ["Cu -1.31 -1.20 -1.78", "Cu 1.31 -1.20 -1.78", "Cu 0.00 -2.54 -0.09", "Cu -1.28 1.34 -1.77", "Cu 1.28 1.34 -1.77"]}, {"site": 5, "place": "added on the terrace", "nearest_atoms": "4 Cu of the terrace at 2.50 to 2.51 Å", "above_the_terrace's_plane_ang": 1.7, "energy_relative_to_that_in_the_terrace_eV": {"r²SCAN+rVV10": 1.14, "PBEsol": 1.49, "RPBE": 1.15}, "change_in_the_work_function_eV": {"PBEsol": -0.53}, "moment_muB": {"r²SCAN+rVV10": 3.5, "PBEsol": 3.1, "RPBE": 3.4}, "neighbours_from_the_guest_ang": ["Cu 1.30 -1.28 -1.71", "Cu -1.30 -1.28 -1.71", "Cu 1.30 1.29 -1.72", "Cu -1.30 1.29 -1.72"]}], "clean_slab_in_PBEsol": {"work_function_eV": 4.6, "atom_of_the_terrace": {"neighbours_within_3.0_ang": 8, "filled_d_states'_centre_relative_to_the_Fermi_level_eV": -2.42}, "atom_of_the_foot": {"neighbours_within_3.0_ang": 10, "filled_d_states'_centre_relative_to_the_Fermi_level_eV": -2.65}, "atom_of_the_edge": {"neighbours_within_3.0_ang": 7, "filled_d_states'_centre_relative_to_the_Fermi_level_eV": -2.4}}, "bulk_lattices_ang": {"r²SCAN+rVV10": {"a": 3.571}, "PBEsol": {"a": 3.57}, "RPBE": {"a": 3.677}}, "doubts": ["Some of these results are doubtful; see the notes after them."], "notes_on_the_results": {"doubts": ["The single points leave forces of up to 0.71 eV/Å in r²SCAN+rVV10, so relaxing further in that method would change the energy more than usual.", "In r²SCAN+rVV10 the guest's moment differs by up to 1.2 μB from that with which its site was relaxed, so the structure may not suit that state.", "In RPBE the guest's moment differs by up to 1.1 μB from that with which its site was relaxed, so the structure may not suit that state."]}, "run_times": ["r²SCAN+rVV10 fit of a bulk lattice, in VASP (1 atoms): 269 s on 16 vCPUs (AMD EPYC).", "PBEsol fit of a bulk lattice, in VASP (1 atoms): 50 s on 16 vCPUs (AMD EPYC).", "RPBE fit of a bulk lattice, in VASP (1 atoms): 55 s on 16 vCPUs (AMD EPYC).", "PBEsol relaxation of a slab, in VASP (27 atoms): 529 s on 16 vCPUs (AMD EPYC).", "PBEsol relaxation of a slab, in VASP, 5 runs (81 to 82 atoms): 2,812 to 7,089 s each on 32 vCPUs (AMD EPYC, Intel Xeon).", "PBEsol single point of a slab, in VASP, 7 runs (81 to 82 atoms): 746 to 1,964 s each on 32 vCPUs (AMD EPYC, Intel Xeon).", "r²SCAN+rVV10 single point of a slab, in VASP, 10 runs (81 to 82 atoms): 2,962 to 5,214 s each on 32 vCPUs (AMD EPYC, Intel Xeon).", "RPBE single point of a slab, in VASP, 5 runs (81 to 82 atoms): 1,788 to 2,981 s each on 32 vCPUs (AMD EPYC)."]}